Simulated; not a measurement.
{"formula": "Ag4SiP8", "space_group": "I4_1/a", "property": "elastic stiffness", "method": {"name": "r²SCAN, from the stresses under strains of about 1% with the atoms relaxed, at 0 K", "program": "dft", "known_error": "In our tests of r²SCAN on semiconductors and insulators without moments, the bulk modulus was typically 6% from the measured one (167 crystals), and the shear modulus 4%, mostly too high (57)."}, "notes": ["The constants are the independent ones, in Voigt's notation, with x along a and y in the plane of a and b.", "The first three moduli are a polycrystal's, as Hill's means of Reuss's and Voigt's bounds, and they give the sound speeds and the Debye temperature. The hydrostatic bulk modulus is a single crystal's, in the limit of zero pressure. The minimum conductivity is Cahill's estimate of what vibrations alone would carry in the same solid fully disordered, at high temperature, and isn't the crystal's.", "An elastically stable crystal can still have unstable vibrations.", "The remaining notes are on the crystal's structure and ground state.", "The gap in r²SCAN is typically 20 to 30% too narrow, by our tests."], "values": {"bulk_modulus_GPa": 80.8, "shear_modulus_GPa": 40.1, "young_modulus_GPa": 103, "poisson_ratio": 0.29, "elastically_stable": true, "elastic_constants_GPa": {"C11": 112, "C12": 54.0, "C13": 66.0, "C33": 139, "C44": 50.5, "C66": 48.0, "C16": -5.7}, "density_g_per_cm3": 4.77, "hydrostatic_bulk_modulus_GPa": 79.9, "bulk_modulus_bounds_GPa": [79.9, 81.7], "shear_modulus_bounds_GPa": [38.5, 41.6], "universal_anisotropy_index": 0.44, "bulk_over_shear_modulus": 2.02, "young_moduli_along_x_y_z_GPa": [73.6, 73.6, 86.5], "linear_compressibilities_along_x_y_z_per_TPa": [5.06, 5.06, 2.39], "longitudinal_sound_speed_km_per_s": 5.31, "transverse_sound_speed_km_per_s": 2.9, "mean_sound_speed_km_per_s": 3.23, "debye_temperature_K": 361, "minimum_lattice_thermal_conductivity_W_per_m_K": 0.87}, "structure": {"origin_choice": 2, "cell": {"a": 12.703, "c": 6.106}, "sites": [["Ag", "16f", 0.0182, 0.057, 0.6987], ["Si", "4a", 0, 0.25, 0.125], ["P", "16f", 0.084, 0.1347, 0.3469], ["P", "16f", 0.1624, 0.4732, 0.0861]], "relaxed_in": "r²SCAN", "starting_structure": "a guess, made by putting other elements into another crystal's structure, and relaxing or resizing it with learned potentials"}, "ground_state": {"method": "r²SCAN", "program": "dft", "energy_above_hull_meV_per_atom": 7, "magnetic_order": "none"}, "run_times": {"this_property": ["r²SCAN relaxation in a fixed cell for the elastic constants, 5 runs (26 atoms, 45 k-points): from 15 s (4 steps) to 37 s (6 steps) on 16 vCPUs (AMD EPYC), summing to 2.1 min."]}}